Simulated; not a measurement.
{"subject": "a clean grain boundary", "material": "C (diamond)", "boundary": "Σ59 (7-13)[11-2] symmetric tilt boundary", "method": "Plane-wave PAW DFT in our DFT code, at 0 K, without vibrations or spin–orbit coupling. The cell is a periodic bicrystal of 90 atoms, with two equivalent boundaries about 11 Å apart. r²SCAN relaxed its atoms (to 0.01 eV/Å, from a shaken start in place of the program's test for saddles) and its third vector, with the other two held at r²SCAN's bulk lattice. The boundary's energy is the bicrystal's excess over the perfect crystal, on the same k-points in the plane. The work of separation is the energy to part one boundary into two faces in the same repeat, so it has no plastic work and no larger reconstruction. The faces are as the cut leaves them, and may keep part of the boundary. r²SCAN relaxed the faces on a coarser mesh, and their energy is on the bicrystal's. The values in HSE06 and PBEsol are single points on r²SCAN's structures, scaled evenly to each method's own bulk volume. The bicrystal's mesh has 18 k-points (11 in HSE06), a Gaussian smearing of 0.01 eV is extrapolated to none, and the smooth cutoff's middle is 450 eV in r²SCAN, 390 eV in HSE06 and 450 eV in PBEsol. The search for lower electronic states was on for these energies.", "search": "Potentials only proposed the structures. 3,201 trials, many with annealing, varied the grains' slide and the boundary's number of atoms, in repeats of up to 2 coincidence cells. Most ran on Tersoff's and Kumagai's potentials for silicon, scaled to this lattice, and the learned potential PET-MAD ranked the best. The first two searches, which were independent, ended on the same energy. r²SCAN relaxed 5 candidates, and this is the lowest that ended soundly, or the simplest within 0.003 J/m² plus 0.7% of it. The cut is the weakest that the potential found among 93 flat and wavy ones.", "lab_check": "Our energies of semiconductors' boundaries have no lab check, as we found no usable measurement in Si or Ge.", "our_tests": "These are of samples from all our crystals. Of 62 boundaries searched again, about three times as long and from other seeds, 4 fell by 3 to 5% in energy and no other by over 1%. In 30, grains 1.7 times as thick changed the energy by 1.3% on average (at most 6.5%), and the excess volume by 0.03 Å (10% of its mean). Relaxing 13 again, with no symmetry and the program's own tolerances and test for saddles, left 12 within 0.5%, while one grain of the other transformed. On six, VASP's r²SCAN was within 3% of our DFT code's in the work of separation, and in the energy within 4%, or 0.003 J/m² for a twin of 0.02.", "doubts": ["Its work of separation is an upper bound, as a larger repeat or a further search may find a weaker cut."], "geometry": {"relation": "The upper grain is the lower one turned by 180° about the boundary's normal.", "disorientation_deg": 46.0, "lower_grain's_directions": {"x": "[11-2]", "y": "[-1 17 8]"}, "r²SCAN_lattice_constants_A": [3.56, 3.56, 3.56], "in_series": ["symmetric tilt about [11-2], at 85.1° (the tilt angle, which is 0° on (1-10))"]}, "boundary_energy_J_m2": {"r²SCAN": 4.537, "HSE06": 4.618, "PBEsol": 4.377}, "r²SCAN_plain_faces": {"about": "r²SCAN relaxed the perfect crystal's slab, 14 Å thick or more and in its smallest repeat, at the flat cut on this plane that the potential found weakest. Where the grains' planes differ, it's the mean of their two slabs. The work to those faces is the work of that cleaving less the boundary's energy.", "work_of_cleaving_the_perfect_crystal_J_m2": 10.3, "work_of_separation_to_those_faces_J_m2": 5.77}, "r²SCAN_form": {"about": "A bond joins atoms within 1.93 Å. An atom is disturbed if its nearest shells, of twelve or more atoms, lie, as a root mean square, over a tenth of the shortest bond from their places in either grain. A hole's radius is the distance from its middle to the nearest nucleus. Counts are for one boundary.", "excess_volume_A3_per_A2": 0.23, "repeat_in_coincidence_cells": 1, "repeat's_area_A2": 24.3, "the_boundary's_plane_is": "a mirror", "disturbed_atoms_per_nm2": 102.7, "net_bonds_missing_per_nm2": 0.0, "bonds_cut_in_separation_per_nm2": 20.5, "shortest_distances_A": {"bicrystal": {"C–C": 1.45}, "bulk": {"C–C": 1.54}}, "roomiest_hole's_radius_A": {"bicrystal": 1.9, "bulk": 1.54}}, "r²SCAN_sites": {"about": "The 12 most disturbed of the boundary's unlike sites, and then the bulk's.", "columns": ["element", "height_over_the_boundary_A", "in_each_repeat", "bonds", "shortest_bond_A", "mean_bond_A", "voronoi_volume_A3", "bader_charge_e"], "rows": [["C", 0.0, 1, 4, 1.45, 1.49, 5.8, -0.04], ["C", 0.0, 1, 4, 1.52, 1.55, 6.8, -0.07], ["C", 0.75, 2, 4, 1.49, 1.54, 6.0, 0.0], ["C", 0.0, 1, 4, 1.45, 1.52, 6.5, -0.04], ["C", 0.87, 2, 4, 1.51, 1.57, 6.1, -0.03], ["C", 1.12, 2, 4, 1.46, 1.53, 5.5, 0.02], ["C", 1.33, 2, 4, 1.52, 1.54, 5.9, 0.03], ["C", 1.76, 2, 4, 1.51, 1.55, 6.0, 0.0], ["C", 1.32, 2, 4, 1.52, 1.56, 6.1, 0.02], ["C", 2.35, 2, 4, 1.49, 1.5, 5.4, 0.01], ["C", 1.94, 2, 4, 1.5, 1.53, 5.4, 0.02], ["C", 2.31, 2, 4, 1.54, 1.56, 5.9, 0.02], ["C", "bulk", null, 4, 1.54, 1.54, 5.6, 0.0]]}, "band_edges_eV": {"about": "The bicrystal's levels are of its sampled k-points alone, which can miss their extremes by tenths of an eV, and a level within about 0.05 eV of an edge can't be told from it. The grains' edges are the perfect crystal's, aligned by the potentials at the atoms in their middles, and where the grains differ, the edge nearer to midgap is taken, and their offset alone narrows the cell's gap. A level beyond its edge, or a gap wider than the crystal's, comes from that sampling or the thin grains, and means only that no level was found in the gap there.", "r²SCAN": {"gap": 4.64, "the_perfect_crystal's_gap": 4.36, "highest_filled_level_over_the_valence_edge": -0.32, "lowest_empty_level_over_the_conduction_edge": -0.04}, "HSE06": {"gap": 5.55, "the_perfect_crystal's_gap": 5.36, "highest_filled_level_over_the_valence_edge": -0.33, "lowest_empty_level_over_the_conduction_edge": -0.13}, "PBEsol": {"gap": 4.27, "the_perfect_crystal's_gap": 4.04, "highest_filled_level_over_the_valence_edge": -0.3, "lowest_empty_level_over_the_conduction_edge": -0.06}}, "r²SCAN_other_forms": [{"repeat_in_coincidence_cells": 1, "boundary_energy_J_m2": 4.552, "excess_volume_A3_per_A2": 0.18}, {"repeat_in_coincidence_cells": 1, "boundary_energy_J_m2": 4.612, "excess_volume_A3_per_A2": 0.08}], "r²SCAN_structure": {"about": "The relaxed bicrystal, in Cartesian Å. One boundary lies at z = 10.66, and the other at about 0.", "cell": [[4.36, 0.0, 0.0], [0.727, 5.582, 0.0], [0.0, 0.0, 21.321]], "atoms": ["C 2.63 4.29 0.00", "C 3.79 5.27 0.00", "C 4.13 3.86 0.00", "C 0.95 1.76 0.75", "C 2.47 1.78 0.87", "C 0.51 3.28 1.12", "C 3.20 0.52 1.32", "C 1.87 4.00 1.33", "C 0.29 0.86 1.76", "C 2.62 2.83 1.94", "C 1.79 5.18 2.31", "C 4.04 3.14 2.35", "C 3.25 5.55 2.65", "C 0.34 1.91 2.92", "C 1.83 2.31 3.20", "C 4.00 4.32 3.29", "C 1.09 4.70 3.63", "C 2.55 1.08 3.75", "C 4.00 1.45 4.15", "C 1.82 3.46 4.22", "C 3.27 3.84 4.58", "C 0.36 0.24 4.70", "C 1.82 0.61 5.03", "C 3.99 2.60 5.17", "C 1.09 2.98 5.49", "C 3.27 4.97 5.63", "C 4.72 5.35 5.96", "C 1.82 1.74 6.08", "C 3.27 2.12 6.44", "C 1.09 4.13 6.51", "C 2.54 4.50 6.91", "C 4.00 0.88 7.03", "C 1.08 1.26 7.37", "C 3.26 3.27 7.46", "C 4.74 3.67 7.74", "C 1.84 0.03 8.01", "C 1.05 2.44 8.31", "C 3.29 0.40 8.35", "C 2.46 2.75 8.72", "C 4.79 4.72 8.90", "C 3.21 1.58 9.33", "C 1.89 5.06 9.34", "C 4.57 2.30 9.54", "C 2.61 3.81 9.79", "C 4.13 3.82 9.91", "C 2.45 1.29 10.66", "C 1.29 0.31 10.66", "C 0.95 1.72 10.66", "C 4.13 3.82 11.41", "C 2.61 3.81 11.53", "C 4.57 2.30 11.78", "C 1.89 5.06 11.98", "C 3.21 1.58 11.99", "C 4.79 4.72 12.42", "C 2.46 2.75 12.60", "C 3.29 0.40 12.97", "C 1.05 2.44 13.01", "C 1.84 0.03 13.31", "C 4.74 3.67 13.58", "C 3.26 3.27 13.86", "C 1.08 1.26 13.95", "C 4.00 0.88 14.29", "C 2.54 4.50 14.41", "C 1.09 4.13 14.81", "C 3.27 2.12 14.88", "C 1.82 1.74 15.24", "C 4.72 5.35 15.36", "C 3.27 4.97 15.69", "C 1.09 2.98 15.83", "C 3.99 2.60 16.15", "C 1.82 0.61 16.29", "C 0.36 0.24 16.62", "C 3.27 3.84 16.74", "C 1.82 3.46 17.10", "C 4.00 1.45 17.17", "C 2.55 1.08 17.57", "C 1.09 4.70 17.69", "C 4.00 4.32 18.03", "C 1.83 2.31 18.12", "C 0.34 1.91 18.40", "C 3.25 5.55 18.67", "C 4.04 3.14 18.97", "C 1.79 5.18 19.01", "C 2.62 2.83 19.38", "C 0.29 0.86 19.56", "C 1.87 4.00 19.99", "C 3.20 0.52 20.00", "C 0.51 3.28 20.20", "C 2.47 1.78 20.45", "C 0.95 1.76 20.57"]}, "notes_on_the_results": {"doubts": ["In r²SCAN, HSE06 and PBEsol the cleaved cell is spin-polarised."]}, "run_times": ["search for the boundary's low forms, on Tersoff's potential for silicon (in LAMMPS) and the learned potential PET-MAD, 2 runs: 1,009 to 1,233 s each on 16 vCPUs (AMD EPYC, Intel Xeon).", "search for the boundary's low forms, on Kumagai's potential for silicon (in LAMMPS) and the learned potential PET-MAD, 2 runs: 945 to 1,296 s each on 16 vCPUs (Intel Xeon).", "r²SCAN relaxation of the bulk, in our DFT code (2 atoms): 4 s on 16 vCPUs (AMD EPYC).", "r²SCAN relaxation of one form of the boundary, with single points of it and of the perfect crystal, in our DFT code, 5 runs (88 to 172 atoms): 36 to 67 s each on 16 vCPUs (AMD EPYC, AMD EPYC 9755).", "r²SCAN single points of the bicrystal and the perfect crystal, in our DFT code (90 atoms): 86 s on 16 vCPUs (Intel Xeon).", "search for the weakest cut, on the learned potential PET-MAD (90 atoms): 184 s on 16 vCPUs (AMD EPYC).", "r²SCAN relaxation and single point of the cleaved cell, in our DFT code (90 atoms): 642 s on 16 vCPUs (Intel Xeon).", "HSE06 relaxation of the bulk, in our DFT code (2 atoms): 16 s on 16 vCPUs (AMD EPYC).", "HSE06 single points of the bicrystal and the perfect crystal, in our DFT code (90 atoms): 21 s on one H100.", "HSE06 single point of the cleaved cell, in our DFT code (90 atoms): 29 s on one H100.", "PBEsol relaxation of the bulk, in our DFT code (2 atoms): 5 s on 16 vCPUs (AMD EPYC).", "PBEsol single points of the bicrystal and the perfect crystal, in our DFT code (90 atoms): 9 s on one H100.", "PBEsol single point of the cleaved cell, in our DFT code (90 atoms): 15 s on one H100.", "r²SCAN single points of the bicrystal and the perfect crystal, in our DFT code, 2 runs (88 atoms): 12 to 13 s each on one H100.", "search for the perfect crystal's weakest flat cut, on the learned potential PET-MAD (62 atoms): 43 s on 8 vCPUs (AMD EPYC).", "r²SCAN relaxation and single point of the cleaved cell, in our DFT code (62 atoms): 18 s on one H100."]}